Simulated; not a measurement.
{"material": "P-4m2 AlInP₂(001) [zincblende (100)] on C2/m Al₂O₃(100)", "family": "junctions of semiconductors and insulators", "design": {"substrate": "Al2O3 C2/m", "film": "AlInP2", "fit": 1}, "method": "One abrupt interface between two stoichiometric slabs in vacuum, at 0 K, with the film strained to the substrate. Indices are on the axes of each space group's standard setting. Each crystal was relaxed beforehand in r²SCAN+rVV10 in VASP. The learned potential PET-MAD ranked its faces and endings, and with D3 chose the arrangement, and but for magnetic metals and some other magnets set the film's thinning and inner displacements and each slab's far face, which DFT holds as they are. r²SCAN+rVV10 in our DFT code (PAW, 480 eV, dipole correction) relaxed up to 6 Å on each side of the interface, and the same atoms of each slab alone, for up to three pairs of endings. The values are those of the pair with the highest work of separation less the cost of its two cuts, which is the potential's less what the bare slabs gain in DFT. Band edges are those of the unstrained bulk crystals in HSE06, plus any spin–orbit shift from r²SCAN in VASP, lined up by the atoms' potentials in each slab's middle, and followed to the interface along any field there.", "check_against_measurements": {"summary": "The valence offsets were compared with published measurements on 103 pairs, whatever face was measured, and the conduction offsets on 40, many of them derived from measured gaps. They were 0.91 and 0.93 eV off (root mean square). Half of the valence offsets were within 0.38 eV, but 19 missed by over 1 eV, and the worst by 3.9 eV. Sorted afterwards, those with a face that is said to be made neutral by a partly filled plane, or with a warning of a field, did no better than predicting no change, and those with a gap of over 6 eV were about 1.2 eV off. The work and the dipole are unchecked. About a fifth of the library was added after this comparison: most of its magnets, ordered alloys and semimetals, every crystal of over 24 atoms, and those with Pr, Nd or a noble gas.", "properties": {"valence offset": {"bar": "missed, with a mean error in a change of 0.92 eV, against a bar of 0.35 and 1.76 for predicting no change", "least_change_taken_as_resolved": "0.95 eV"}, "conduction offset": {"bar": "missed, with a mean error in a change of 0.70 eV, against a bar of 0.35 and 1.42 for predicting no change", "least_change_taken_as_resolved": "0.95 eV"}}}, "warnings": ["Under this face, AlInP₂'s ordered cell has planes with unlike shares of In and Al, where a random alloy's are alike. So its bare levels and the values belong to this ordering and ending, and needn't be the alloy's.", "AlInP₂ is a small ordered cell, which stands for a crystal whose mixed atoms are usually disordered. Its gap and band edges may differ from a random one's by a few tenths of an eV.", "Nothing tests how far the two crystals would react in time, or whether this interface could be grown. Other faces, endings or oxygen contents can give very different values."], "caution": "Some of these results are doubtful; see the notes after them.", "substrate": {"formula": "Al2O3", "space_group": "C2/m", "lattice_lengths_A": [11.754, 2.903, 5.61], "face": "(100)", "cells_in_the_ending": 1, "outer_planes_before_relaxing": "AlO₂, Al at 0.9 Å, O₂ at 2.0 Å", "on_the_relaxed_bare_face": "each element's outermost atom lies at a depth of 0.0 Å for O and 0.3 Å for Al", "hse06_gap_eV": 6.64, "r2scan_rvv10_gap_without_spin_orbit_coupling_eV": 5.57, "spin_orbit_coupling_included": false, "bare_ionisation_energy_eV": 7.94, "bare_electron_affinity_eV": 1.3}, "film": {"formula": "AlInP2", "space_group": "P-4m2", "lattice_lengths_A": [4.0, 4.0, 5.688], "face": "(001)", "cells_in_the_ending": 2, "outer_planes_before_relaxing": "In, P₂ at 1.5 Å, Al₂ at 2.8 Å", "on_the_relaxed_bare_face": "each element's outermost atom lies at a depth of 0.0 Å for In, 0.3 Å for P and 1.7 Å for Al", "note": "The lattice lengths are the unstrained crystal's, and the bare levels the strained film's.", "hse06_gap_eV": 2.19, "r2scan_rvv10_gap_without_spin_orbit_coupling_eV": 1.84, "spin_orbit_coupling_included": true, "bare_ionisation_energy_eV": 5.32, "bare_electron_affinity_eV": 3.13}, "fit": "2 cells of AlInP₂(001) on 2 of Al₂O₃(100), with [110] along [001], in 32.6 Å² and 112 atoms; the film is strained by +2.6% and −0.8% in the plane and −0.9% along its normal", "values": {"valence_offset_eV": 3.2, "conduction_offset_eV": -1.25, "work_of_separation_J_per_m2": 0.54, "shortest_distance_across_A": 2.35, "interface_dipole_eV": 0.58, "alignment": "straddling (type I), with the lower conduction edge in AlInP₂ and the higher valence edge in AlInP₂"}, "standard_errors": {}, "definitions": {"valence_offset_eV": "The film's valence edge less the substrate's.", "conduction_offset_eV": "The film's conduction edge less the substrate's.", "work_of_separation_J_per_m2": "The energy to part the interface into two relaxed slabs, with the film still strained.", "shortest_distance_across_A": "The shortest distance between an atom of the substrate and one of the film.", "interface_dipole_eV": "How far joining raises the film's levels against the substrate's, from where a common vacuum level puts them."}, "search": ["the learned potential PET-MAD, with D3's dispersion, relaxed 32 placings, and has a work of separation of 0.56 J/m² for this one", "Al₂O₃ ends, before relaxing and in one cell of its face, in AlO₂, Al at 0.9 Å, O₂ at 2.0 Å", "AlInP₂(001) is made neutral by a partly filled outer plane, and ends, before relaxing and in 2 cells of its face, in In, P₂ at 1.5 Å, Al₂ at 2.8 Å", "AlInP₂'s indices are on its ordered cell's axes, and its (001) is the (100) face of its parent zincblende"], "other_endings": [], "bonding": "shortest distance across 2.35 Å (In–O, the film's atom first); contacts within 1.17 times their covalent radii and 0.7 Å of both atoms' shortest: In–O 3.1 per nm² at 2.35 Å", "structure": {"cell_A": [[0.0, 5.61, 0.0], [-5.806, 0.0, 0.0], [0.0, 0.0, 57.6]], "symbols": "O O Al Al O O Al Al O O O O Al Al O O Al Al O O O O Al Al O O Al Al O O O O Al Al O O Al Al O O O O Al Al O O Al Al O O O O Al Al O O Al Al O O O O Al Al O O Al Al O O O O Al Al O O Al Al O O In P P Al Al P P In In P P Al Al P P In In P P Al Al P P In In P P Al Al P P In", "substrate_atoms": 80, "positions_from_the_learned_potential_A": [[-1.45, 1.14, 6.93], [-1.45, 4.31, 6.95], [-2.9, 5.53, 7.18], [-1.45, 2.72, 7.76], [-2.9, 2.7, 8.78], [-2.9, 5.56, 9.0], [-1.45, 5.52, 9.97], [-2.9, 2.8, 10.66], [-1.45, 3.97, 10.75], [-1.45, 1.45, 10.86], [-2.9, 2.64, 12.61], [-0.0, 0.11, 12.73], [-1.45, 1.28, 12.78], [-2.9, 4.16, 13.54], [-1.45, 4.11, 14.53], [-1.45, 1.41, 14.64], [-2.9, 1.36, 15.62], [-1.45, 4.23, 16.39], [-2.9, 5.41, 16.43], [-0.0, 2.88, 16.56], [-1.45, 4.06, 18.31], [-1.45, 1.53, 18.44], [-2.9, 2.71, 18.48], [-1.45, 5.59, 19.25], [-2.9, 5.54, 20.23], [-2.9, 2.83, 20.34], [-1.45, 2.78, 21.32], [-2.9, 0.05, 22.09], [-1.45, 1.23, 22.13], [-1.45, 4.31, 22.26], [-2.91, 5.49, 24.01], [-5.8, 2.97, 24.14], [-1.45, 4.14, 24.18], [-2.92, 1.41, 24.91], [-1.46, 1.36, 25.87], [-1.45, 4.25, 26.06], [-0.0, 4.26, 27.07], [-1.42, 1.45, 27.66], [-0.01, 2.67, 27.85], [-0.03, 0.2, 27.93], [-4.35, 1.14, 6.93], [-4.35, 4.31, 6.95], [-5.81, 5.53, 7.18], [-4.35, 2.72, 7.76], [-5.81, 2.7, 8.78], [-5.8, 5.56, 9.0], [-4.35, 5.52, 9.97], [-5.8, 2.8, 10.66], [-4.35, 3.97, 10.75], [-4.35, 1.45, 10.86], [-5.81, 2.64, 12.61], [-2.9, 0.11, 12.73], [-4.35, 1.28, 12.78], [0.0, 4.16, 13.54], [-4.35, 4.11, 14.53], [-4.35, 1.41, 14.64], [0.0, 1.36, 15.62], [-4.35, 4.23, 16.39], [0.0, 5.41, 16.43], [-2.9, 2.88, 16.56], [-4.35, 4.06, 18.31], [-4.35, 1.53, 18.44], [0.0, 2.71, 18.48], [-4.35, 5.59, 19.25], [0.0, 5.54, 20.23], [0.0, 2.83, 20.34], [-4.35, 2.78, 21.32], [0.0, 0.05, 22.09], [-4.35, 1.23, 22.13], [-4.35, 4.31, 22.26], [-5.8, 5.49, 24.02], [-2.91, 2.97, 24.14], [-4.35, 4.15, 24.18], [-5.79, 1.41, 24.93], [-4.34, 1.36, 25.93], [-4.35, 4.26, 26.08], [-2.89, 4.18, 27.04], [-4.4, 1.45, 27.81], [-2.89, 2.61, 27.89], [-2.86, 0.11, 28.02], [-5.75, 2.48, 50.67], [-1.63, 0.84, 50.38], [-4.07, 4.14, 50.39], [-2.85, 2.49, 49.05], [-5.76, 5.29, 49.03], [-1.4, 3.87, 47.73], [-4.32, 1.1, 47.73], [-5.76, 2.48, 46.2], [-2.86, 5.29, 46.2], [-1.41, 1.08, 44.67], [-4.31, 3.88, 44.67], [-2.86, 2.48, 43.38], [-5.76, 5.29, 43.38], [-1.41, 3.88, 42.1], [-4.31, 1.08, 42.1], [-5.76, 2.48, 40.57], [-2.86, 5.29, 40.57], [-1.41, 1.08, 39.03], [-4.31, 3.88, 39.03], [-2.86, 2.48, 37.75], [-5.76, 5.29, 37.75], [-1.41, 3.88, 36.46], [-4.31, 1.08, 36.46], [-5.76, 2.49, 34.89], [-2.86, 5.29, 34.94], [-1.42, 1.05, 33.4], [-4.3, 3.92, 33.39], [-2.85, 2.49, 32.11], [-5.76, 5.29, 32.06], [-1.16, 3.62, 30.82], [-4.49, 1.32, 30.74], [-2.84, 5.24, 30.26]], "relaxed_positions_A": [[-1.45, 1.14, 6.93], [-1.45, 4.31, 6.95], [-2.9, 5.53, 7.18], [-1.45, 2.72, 7.76], [-2.9, 2.7, 8.78], [-2.9, 5.56, 9.0], [-1.45, 5.52, 9.97], [-2.9, 2.8, 10.66], [-1.45, 3.97, 10.75], [-1.45, 1.45, 10.86], [-2.9, 2.64, 12.61], [0.0, 0.11, 12.73], [-1.45, 1.28, 12.78], [-2.9, 4.16, 13.54], [-1.45, 4.11, 14.53], [-1.45, 1.41, 14.64], [-2.9, 1.36, 15.62], [-1.45, 4.23, 16.39], [-2.9, 5.41, 16.43], [0.0, 2.88, 16.56], [-1.45, 4.06, 18.31], [-1.45, 1.53, 18.44], [-2.9, 2.71, 18.48], [-1.45, 5.59, 19.25], [-2.9, 5.54, 20.23], [-2.9, 2.83, 20.34], [-1.45, 2.78, 21.32], [-2.9, 0.05, 22.09], [-1.45, 1.23, 22.13], [-1.45, 4.31, 22.26], [-2.91, 5.49, 24.01], [-5.8, 2.96, 24.14], [-1.45, 4.14, 24.19], [-2.92, 1.41, 24.92], [-1.46, 1.37, 25.87], [-1.45, 4.25, 26.06], [-0.01, 4.25, 27.08], [-1.42, 1.45, 27.67], [-0.01, 2.66, 27.85], [-0.03, 0.2, 27.93], [-4.35, 1.14, 6.93], [-4.35, 4.31, 6.95], [-5.81, 5.53, 7.18], [-4.35, 2.72, 7.76], [-5.81, 2.7, 8.78], [-5.8, 5.56, 9.0], [-4.35, 5.52, 9.97], [-5.8, 2.8, 10.66], [-4.35, 3.97, 10.75], [-4.35, 1.45, 10.86], [-5.81, 2.64, 12.61], [-2.9, 0.11, 12.73], [-4.35, 1.28, 12.78], [0.0, 4.16, 13.54], [-4.35, 4.11, 14.53], [-4.35, 1.41, 14.64], [0.0, 1.36, 15.62], [-4.35, 4.23, 16.39], [0.0, 5.41, 16.43], [-2.9, 2.88, 16.56], [-4.35, 4.06, 18.31], [-4.35, 1.53, 18.44], [0.0, 2.71, 18.48], [-4.35, 5.59, 19.25], [0.0, 5.54, 20.23], [0.0, 2.83, 20.34], [-4.35, 2.78, 21.32], [0.0, 0.05, 22.09], [-4.35, 1.23, 22.13], [-4.35, 4.31, 22.26], [-5.8, 5.49, 24.02], [-2.91, 2.97, 24.14], [-4.36, 4.14, 24.2], [-5.79, 1.41, 24.94], [-4.35, 1.36, 25.94], [-4.35, 4.26, 26.08], [-2.9, 4.19, 27.05], [-4.39, 1.44, 27.83], [-2.89, 2.62, 27.89], [-2.87, 0.12, 28.01], [-5.74, 2.49, 50.7], [-1.61, 0.85, 50.41], [-4.06, 4.15, 50.42], [-2.84, 2.5, 49.08], [-5.75, 5.3, 49.06], [-1.39, 3.88, 47.76], [-4.3, 1.11, 47.76], [-5.75, 2.49, 46.23], [-2.85, 5.3, 46.23], [-1.4, 1.09, 44.7], [-4.3, 3.9, 44.7], [-2.85, 2.49, 43.41], [-5.75, 5.3, 43.41], [-1.4, 3.9, 42.13], [-4.3, 1.09, 42.13], [-5.75, 2.49, 40.6], [-2.85, 5.3, 40.6], [-1.4, 1.09, 39.06], [-4.3, 3.9, 39.06], [-2.85, 2.49, 37.78], [-5.75, 5.3, 37.78], [-1.4, 3.9, 36.49], [-4.3, 1.09, 36.49], [-5.75, 2.5, 34.94], [-2.85, 5.29, 34.97], [-1.41, 1.07, 33.42], [-4.29, 3.92, 33.42], [-2.84, 2.5, 32.14], [-5.76, 5.3, 32.11], [-1.15, 3.62, 30.83], [-4.49, 1.32, 30.75], [-2.82, 5.24, 30.3]], "largest_force_eV_per_A": 0.042}, "notes_on_the_results": {"known_limit": "Our DFT code often warns that a k-mesh, which is shifted off Γ, lacks the crystal's symmetry. For 107 bulk crystals with that warning, the HSE06 gaps were within 0.1 eV of VASP's. Its effect on the slabs is untested. ", "warnings": ["AlInP₂'s bare levels, and so the dipole, are those of its partly filled plane, and may be far from a real surface's. So may the line-up, where the crystals hardly bond."]}, "run_times": ["structure search with the learned potential PET-MAD and D3 (112 atoms): 360 s on 16 vCPUs (AMD EPYC).", "r²SCAN+rVV10 potentials and edges of a bulk crystal in our DFT code, 2 runs (4 to 10 atoms): 5 s each on 16 vCPUs (AMD EPYC, Intel Xeon).", "HSE06 band edges of a bulk crystal in our DFT code, 2 runs (4 to 10 atoms): 7 to 27 s each on 16 vCPUs (AMD EPYC, Intel Xeon).", "r²SCAN+rVV10 relaxation of a slab in our DFT code, 3 runs (32 to 112 atoms): 68 to 699 s each on 16 vCPUs (Intel Xeon).", "r²SCAN+rVV10 single point of a slab in our DFT code, 3 runs (32 to 112 atoms): 20 to 184 s each on 16 vCPUs (AMD EPYC, Intel Xeon)."]}